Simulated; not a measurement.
{"material": "I-42m Zr₃GeO₈(101) on F-43m ScPdSb(110)", "family": "junctions of semiconductors and insulators", "design": {"substrate": "ScPdSb", "film": "Zr3GeO8", "fit": 1}, "method": "One abrupt interface between two stoichiometric slabs in vacuum, at 0 K, with the film strained to the substrate. The bulk runs that line the slabs up are on that build too, but HSE06's edges are from an earlier one, and keep the places that they have there against the middle of r²SCAN+rVV10's gap. Indices are on the axes of each space group's standard setting. Each crystal was relaxed beforehand in r²SCAN+rVV10 in VASP. The learned potential PET-MAD ranked its faces and endings, and with D3 chose the arrangement, and but for magnetic metals and some other magnets set the film's thinning and inner displacements and each slab's far face, which DFT at first holds as they are. On earlier builds of our DFT code (PAW, 480 eV, dipole correction), r²SCAN+rVV10 first relaxed up to 6 Å on each side of the interface, and the same atoms of each slab alone, for up to three pairs of endings. The reported pair is the one that then had the highest work of separation less the cost of its two cuts, which is the potential's less what the bare slabs gain in DFT. Our DFT code's own optimiser moved every atom of the film, in the joined cell and alone, and the substrate's outer layers in the joined cell. The bare substrate stayed as it was. Band edges are those of the unstrained bulk crystals in HSE06, plus any spin–orbit shift, lined up by the atoms' potentials in each slab's middle, and followed to the interface along any field there. The spin–orbit shifts of ScPdSb and Zr₃GeO₈ are from r²SCAN in VASP.", "check_against_measurements": {"summary": "The valence offsets were compared with published measurements on 103 pairs, whatever face was measured, and the conduction offsets on 40, many of them derived from measured gaps. They were 0.91 and 0.93 eV off (root mean square). Half of the valence offsets were within 0.38 eV, but 19 missed by over 1 eV, and the worst by 3.9 eV. Sorted afterwards, those with a face that is said to be made neutral by a partly filled plane, or with a warning of a field, did no better than predicting no change, and those with a gap of over 6 eV were about 1.2 eV off. The work and the dipole are unchecked. About a fifth of the library was added after this comparison: most of its magnets, ordered alloys and semimetals, every crystal of over 24 atoms, and those with Pr, Nd or a noble gas.", "properties": {"valence offset": {"bar": "missed, with a mean error in a change of 0.92 eV, against a bar of 0.35 and 1.76 for predicting no change", "least_change_taken_as_resolved": "0.95 eV"}, "conduction offset": {"bar": "missed, with a mean error in a change of 0.70 eV, against a bar of 0.35 and 1.42 for predicting no change", "least_change_taken_as_resolved": "0.95 eV"}}}, "known_limit": "Our DFT code often warns that a k-mesh, which is shifted off Γ, lacks the crystal's symmetry. For 107 bulk crystals with that warning, the HSE06 gaps were within 0.1 eV of VASP's. Its effect on the slabs is untested.", "warnings": ["Nothing tests how far the two crystals would react in time, or whether this interface could be grown. Other faces, endings or oxygen contents can give very different values."], "caution": "Some of these results are doubtful; see the notes after them.", "substrate": {"formula": "ScPdSb", "space_group": "F-43m", "lattice_lengths_A": [6.328, 6.328, 6.328], "face": "(110)", "cells_in_the_ending": 1, "outer_planes_before_relaxing": "ScPdSb, ScPdSb at 2.2 Å", "on_the_relaxed_bare_face": "each element's outermost atom lies at a depth of 0.0 Å for Sb, 0.3 Å for Sc and 0.3 Å for Pd", "hse06_gap_eV": 0.4, "r2scan_rvv10_gap_without_spin_orbit_coupling_eV": 0.33, "spin_orbit_coupling_included": true, "bare_ionisation_energy_eV": 3.99, "bare_electron_affinity_eV": 3.59}, "film": {"formula": "Zr3GeO8", "space_group": "I-42m", "lattice_lengths_A": [5.009, 5.009, 10.454], "face": "(101)", "cells_in_the_ending": 1, "outer_planes_before_relaxing": "ZrO, O₂ at 0.8 Å, Ge at 1.4 Å, O₂ at 2.0 Å", "on_the_relaxed_bare_face": "each element's outermost atom lies at a depth of 0.0 Å for O, 0.6 Å for Zr and 1.2 Å for Ge", "note": "The lattice lengths are the unstrained crystal's, and the bare levels the strained film's.", "hse06_gap_eV": 5.72, "r2scan_rvv10_gap_without_spin_orbit_coupling_eV": 4.57, "spin_orbit_coupling_included": true, "bare_ionisation_energy_eV": 7.28, "bare_electron_affinity_eV": 1.57}, "fit": "3 cells of Zr₃GeO₈(101) on 3 of ScPdSb(110), with [11-1] along [001], in 84.9 Å² and 234 atoms; the film is strained by +0.7% and −3.2% in the plane, and started at +1.4% along its normal", "values": {"valence_offset_eV": -4.15, "conduction_offset_eV": 1.16, "work_of_separation_J_per_m2": 1.51, "shortest_distance_across_A": 2.05, "interface_dipole_eV": -0.85, "alignment": "straddling (type I), with the lower conduction edge in ScPdSb and the higher valence edge in ScPdSb"}, "standard_errors": {}, "definitions": {"valence_offset_eV": "The film's valence edge less the substrate's.", "conduction_offset_eV": "The film's conduction edge less the substrate's.", "work_of_separation_J_per_m2": "The energy to part the interface into two relaxed slabs, with the film still strained.", "shortest_distance_across_A": "The shortest distance between an atom of the substrate and one of the film.", "interface_dipole_eV": "How far joining raises the film's levels against the substrate's, from where a common vacuum level puts them."}, "search": ["the learned potential PET-MAD, with D3's dispersion, relaxed 48 placings of 3 pairs of endings, and has a work of separation of 1.79 J/m² for this one", "ScPdSb ends, before relaxing and in one cell of its face, in ScPdSb, ScPdSb at 2.2 Å", "Zr₃GeO₈ ends, before relaxing and in one cell of its face, in ZrO, O₂ at 0.8 Å, Ge at 1.4 Å, O₂ at 2.0 Å"], "other_endings": ["ranked 0.05 J/m² behind, while the films were nearly rigid, was the pair with Zr₃GeO₈ ending in ZrO, O at 0.3 Å, ZrO at 1.2 Å, O₂ at 1.8 Å", "ranked 0.08 J/m² behind, while the films were nearly rigid, was the pair with Zr₃GeO₈ ending in O, ZrO at 0.6 Å, ZrO at 1.5 Å, O at 1.8 Å (the cut goes through a plane of O₂, and leaves it partly filled, with O)", "only the first pair of endings had its film freed, so the others' values aren't given", "another pair of endings tied with the first, in that ranking or in the potential's alone"], "bonding": "shortest distance across 2.05 Å (O–Sc, the film's atom first); contacts within 1.17 times their covalent radii and 0.7 Å of both atoms' shortest: O–Sc 5.9 per nm² at 2.05–2.16 Å, O–Pd 1.2 per nm² at 2.17 Å, Zr–Pd 3.5 per nm² at 2.63–3.18 Å, Zr–Sb 3.5 per nm² at 3.04–3.19 Å", "structure": {"cell_A": [[0.0, 6.328, 0.0], [-13.424, 0.0, 0.0], [0.0, 0.0, 53.76]], "symbols": "Sc Pd Sb Sc Pd Sb Sc Pd Sb Sc Pd Sb Sc Pd Sb Sc Pd Sb Sc Pd Sb Sc Pd Sb Sc Pd Sb Sc Pd Sb Sc Pd Sb Sc Pd Sb Sc Pd Sb Sc Pd Sb Sc Pd Sb Sc Pd Sb Sc Pd Sb Sc Pd Sb Sc Pd Sb Sc Pd Sb Sc Pd Sb Sc Pd Sb Sc Pd Sb Sc Pd Sb Sc Pd Sb Sc Pd Sb Sc Pd Sb Sc Pd Sb Sc Pd Sb Sc Pd Sb O Zr O O Zr O O Ge O O Zr O O Zr O O Zr O O Ge O O Zr O O Zr O O Zr O O Ge O O Zr O O Zr O O Zr O O Ge O O Zr O O Zr O O Zr O O Ge O O Zr O O Zr O O Zr O O Ge O O Zr O O Zr O O Zr O O Ge O O Zr O O Zr O O Zr O O Ge O O Zr O O Zr O O Zr O O Ge O O Zr O O Zr O O Zr O O Ge O O Zr O O Zr O O Zr O O Ge O O Zr O O Zr O O Zr O O Ge O O Zr O", "substrate_atoms": 90, "positions_from_the_learned_potential_A": [[-6.71, 3.11, 7.16], [-8.94, 1.5, 7.14], [-6.7, 6.23, 6.87], [-8.95, 6.32, 9.23], [-6.71, 4.74, 9.3], [-8.95, 3.17, 9.26], [-6.71, 3.16, 11.5], [-8.95, 1.58, 11.5], [-6.71, 0.0, 11.5], [-8.95, 0.0, 13.74], [-6.71, 4.75, 13.74], [-8.95, 3.16, 13.74], [-6.71, 3.16, 15.98], [-8.95, 1.58, 15.98], [-6.71, 0.0, 15.98], [-8.95, 0.0, 18.21], [-6.71, 4.75, 18.21], [-8.95, 3.16, 18.21], [-6.71, 3.16, 20.45], [-8.95, 1.58, 20.45], [-6.71, 0.0, 20.45], [-8.96, 6.31, 22.67], [-6.71, 4.75, 22.66], [-8.94, 3.17, 22.65], [-6.7, 3.14, 24.84], [-8.92, 1.55, 24.87], [-6.73, 6.33, 24.9], [-8.89, 6.22, 27.36], [-6.73, 4.6, 26.98], [-8.85, 3.0, 27.12], [-2.23, 3.11, 7.16], [-4.47, 1.5, 7.14], [-2.23, 6.23, 6.87], [-4.47, 6.32, 9.23], [-2.24, 4.74, 9.3], [-4.47, 3.17, 9.26], [-2.24, 3.16, 11.5], [-4.47, 1.58, 11.5], [-2.24, 0.0, 11.5], [-4.47, 0.0, 13.74], [-2.24, 4.75, 13.74], [-4.47, 3.16, 13.74], [-2.24, 3.16, 15.98], [-4.47, 1.58, 15.98], [-2.24, 0.0, 15.98], [-4.47, 0.0, 18.21], [-2.24, 4.75, 18.21], [-4.47, 3.16, 18.21], [-2.24, 3.16, 20.45], [-4.47, 1.58, 20.45], [-2.24, 0.0, 20.45], [-4.46, 6.3, 22.66], [-2.22, 4.76, 22.72], [-4.46, 3.17, 22.65], [-2.25, 3.17, 24.96], [-4.49, 1.55, 24.81], [-2.24, 0.05, 25.0], [-4.69, 0.11, 27.17], [-2.33, 4.98, 27.23], [-4.48, 3.12, 27.05], [-11.18, 3.11, 7.16], [-13.42, 1.5, 7.14], [-11.18, 6.23, 6.87], [-13.42, 6.32, 9.23], [-11.19, 4.74, 9.3], [-13.42, 3.17, 9.26], [-11.19, 3.16, 11.5], [0.0, 1.58, 11.5], [-11.19, 0.0, 11.5], [-13.42, 0.0, 13.74], [-11.19, 4.75, 13.74], [0.0, 3.16, 13.74], [-11.19, 3.16, 15.98], [0.0, 1.58, 15.98], [-11.19, 0.0, 15.98], [0.0, 0.0, 18.21], [-11.19, 4.75, 18.21], [-13.42, 3.16, 18.21], [-11.19, 3.16, 20.45], [-13.42, 1.58, 20.45], [-11.19, 0.0, 20.45], [-0.01, 0.03, 22.76], [-11.21, 4.75, 22.66], [-0.02, 3.14, 22.69], [-11.15, 3.1, 24.78], [-13.42, 1.62, 25.04], [-11.17, 0.09, 24.88], [-12.63, 1.07, 28.2], [-10.91, 4.71, 26.8], [-13.36, 3.63, 26.9], [-9.92, 4.41, 46.89], [-0.5, 4.7, 46.21], [-1.8, 3.27, 46.55], [-12.99, 2.77, 45.51], [-10.35, 5.8, 45.52], [-12.32, 5.34, 45.02], [-10.38, 3.23, 44.56], [-11.97, 2.54, 44.1], [-2.45, 3.09, 43.56], [-9.52, 5.53, 43.57], [-13.11, 5.85, 43.1], [-12.64, 3.5, 42.8], [-1.16, 4.89, 42.01], [-1.06, 2.74, 41.85], [-11.65, 5.63, 41.7], [-9.3, 5.03, 40.96], [-11.27, 3.85, 40.76], [-13.17, 3.3, 40.27], [-2.23, 3.56, 40.15], [-12.67, 0.69, 39.58], [-12.22, 5.39, 39.01], [-10.39, 3.6, 38.92], [-0.54, 3.92, 38.5], [-8.96, 5.73, 38.21], [-2.0, 2.93, 37.47], [-10.83, 5.0, 37.3], [-12.48, 3.67, 37.11], [-1.18, 5.17, 36.38], [-12.11, 1.88, 36.18], [-9.53, 5.55, 35.69], [-12.01, 5.81, 35.56], [-0.08, 5.05, 34.99], [-13.05, 3.44, 34.39], [-2.27, 3.76, 34.32], [-10.31, 6.16, 33.96], [-9.81, 3.78, 33.62], [-11.79, 5.18, 32.85], [-11.69, 3.05, 32.7], [-13.38, 1.77, 32.48], [-2.09, 3.27, 31.74], [-12.94, 6.3, 31.69], [-10.36, 3.75, 31.05], [-12.9, 3.75, 30.81], [-1.11, 3.22, 30.27], [-9.73, 6.02, 29.3], [-12.42, 5.98, 29.65], [-11.35, 4.26, 29.37], [-1.95, 4.36, 29.22], [-0.97, 0.19, 46.89], [-4.97, 0.48, 46.21], [-6.28, 5.38, 46.55], [-4.04, 4.88, 45.51], [-1.4, 1.58, 45.52], [-3.37, 1.12, 45.02], [-1.43, 5.34, 44.56], [-3.02, 4.65, 44.1], [-6.92, 5.2, 43.56], [-0.57, 1.31, 43.57], [-4.16, 1.63, 43.1], [-3.69, 5.61, 42.8], [-5.63, 0.68, 42.01], [-5.54, 4.85, 41.85], [-2.7, 1.41, 41.7], [-0.35, 0.81, 40.96], [-2.32, 5.96, 40.76], [-4.22, 5.41, 40.27], [-6.7, 5.66, 40.15], [-3.72, 2.8, 39.58], [-3.27, 1.18, 39.01], [-1.44, 5.71, 38.92], [-5.01, 6.03, 38.5], [-0.01, 1.51, 38.21], [-6.48, 5.04, 37.47], [-1.88, 0.78, 37.3], [-3.53, 5.78, 37.11], [-5.66, 0.95, 36.38], [-3.16, 3.99, 36.18], [-0.58, 1.33, 35.69], [-3.06, 1.59, 35.56], [-4.55, 0.83, 34.99], [-4.14, 5.54, 34.44], [-6.82, 5.85, 34.29], [-1.41, 1.95, 33.94], [-0.83, 5.91, 33.65], [-2.9, 1.0, 32.9], [-2.76, 5.17, 32.76], [-4.4, 3.86, 32.59], [-6.55, 5.44, 31.78], [-4.06, 2.11, 31.6], [-1.4, 5.82, 31.26], [-3.91, 5.91, 30.95], [-5.5, 5.36, 30.35], [-0.72, 1.59, 29.57], [-3.32, 1.76, 29.76], [-2.29, 0.11, 29.6], [-5.88, 0.0, 28.87], [-5.44, 2.3, 46.89], [-9.45, 2.59, 46.21], [-10.75, 1.16, 46.55], [-8.52, 0.66, 45.51], [-5.87, 3.69, 45.52], [-7.84, 3.23, 45.02], [-5.91, 1.12, 44.56], [-7.5, 0.44, 44.1], [-11.4, 0.98, 43.56], [-5.05, 3.42, 43.57], [-8.63, 3.74, 43.1], [-8.17, 1.39, 42.8], [-10.11, 2.78, 42.01], [-10.01, 0.63, 41.85], [-7.17, 3.52, 41.7], [-4.82, 2.92, 40.96], [-6.8, 1.74, 40.76], [-8.69, 1.19, 40.27], [-11.18, 1.45, 40.15], [-8.19, 4.91, 39.58], [-7.75, 3.28, 39.01], [-5.91, 1.49, 38.92], [-9.49, 1.81, 38.5], [-4.49, 3.62, 38.21], [-10.95, 0.82, 37.47], [-6.36, 2.89, 37.3], [-8.0, 1.56, 37.11], [-10.13, 3.06, 36.38], [-7.63, 6.1, 36.18], [-5.05, 3.44, 35.69], [-7.54, 3.7, 35.56], [-9.03, 2.94, 34.99], [-8.61, 1.32, 34.4], [-11.26, 1.62, 34.26], [-5.87, 4.06, 33.97], [-5.38, 1.66, 33.64], [-7.34, 3.08, 32.85], [-7.22, 0.94, 32.71], [-8.94, 6.03, 32.4], [-11.05, 1.18, 31.65], [-8.45, 4.2, 31.62], [-5.95, 1.51, 31.09], [-8.41, 1.79, 30.68], [-10.01, 1.19, 30.22], [-5.09, 3.68, 30.01], [-7.6, 4.13, 29.82], [-6.62, 2.45, 29.4], [-11.13, 2.07, 29.1]], "relaxed_positions_A": [[-6.71, 3.11, 7.16], [-8.94, 1.5, 7.14], [-6.7, 6.23, 6.87], [-8.95, 6.32, 9.23], [-6.71, 4.74, 9.3], [-8.95, 3.17, 9.26], [-6.71, 3.16, 11.5], [-8.95, 1.58, 11.5], [-6.71, 0.0, 11.5], [-8.95, 0.0, 13.74], [-6.71, 4.75, 13.74], [-8.95, 3.16, 13.74], [-6.71, 3.16, 15.98], [-8.95, 1.58, 15.98], [-6.71, 0.0, 15.98], [-8.95, 0.0, 18.21], [-6.71, 4.75, 18.21], [-8.95, 3.16, 18.21], [-6.71, 3.16, 20.45], [-8.95, 1.58, 20.45], [-6.71, 0.0, 20.45], [-8.95, 6.31, 22.67], [-6.71, 4.74, 22.65], [-8.94, 3.16, 22.66], [-6.69, 3.12, 24.83], [-8.91, 1.54, 24.87], [-6.73, 6.31, 24.87], [-8.82, 6.2, 27.4], [-6.7, 4.57, 26.92], [-8.82, 2.98, 27.16], [-2.23, 3.11, 7.16], [-4.47, 1.5, 7.14], [-2.23, 6.23, 6.87], [-4.47, 6.32, 9.23], [-2.24, 4.74, 9.3], [-4.47, 3.17, 9.26], [-2.24, 3.16, 11.5], [-4.47, 1.58, 11.5], [-2.24, 0.0, 11.5], [-4.47, 0.0, 13.74], [-2.24, 4.75, 13.74], [-4.47, 3.16, 13.74], [-2.24, 3.16, 15.98], [-4.47, 1.58, 15.98], [-2.24, 0.0, 15.98], [-4.47, 0.0, 18.21], [-2.24, 4.75, 18.21], [-4.47, 3.16, 18.21], [-2.24, 3.16, 20.45], [-4.47, 1.58, 20.45], [-2.24, 0.0, 20.45], [-4.46, 6.3, 22.66], [-2.22, 4.76, 22.73], [-4.45, 3.17, 22.65], [-2.26, 3.16, 24.95], [-4.47, 1.53, 24.8], [-2.21, 0.03, 25.05], [-4.7, 0.04, 27.11], [-2.32, 4.92, 27.26], [-4.45, 3.05, 27.06], [-11.18, 3.11, 7.16], [-13.42, 1.5, 7.14], [-11.18, 6.23, 6.87], [-13.42, 6.32, 9.23], [-11.19, 4.74, 9.3], [-13.42, 3.17, 9.26], [-11.19, 3.16, 11.5], [0.0, 1.58, 11.5], [-11.19, 0.0, 11.5], [-13.42, 0.0, 13.74], [-11.19, 4.75, 13.74], [0.0, 3.16, 13.74], [-11.19, 3.16, 15.98], [0.0, 1.58, 15.98], [-11.19, 0.0, 15.98], [0.0, 0.0, 18.21], [-11.19, 4.75, 18.21], [-13.42, 3.16, 18.21], [-11.19, 3.16, 20.45], [-13.42, 1.58, 20.45], [-11.19, 0.0, 20.45], [-0.01, 0.01, 22.74], [-11.2, 4.75, 22.67], [-0.01, 3.15, 22.69], [-11.14, 3.11, 24.83], [-13.41, 1.6, 24.96], [-11.17, 0.08, 24.92], [-12.61, 0.91, 28.06], [-10.91, 4.7, 26.87], [-13.38, 3.51, 26.9], [-10.05, 4.43, 46.84], [-0.63, 4.73, 46.18], [-1.94, 3.3, 46.51], [-13.11, 2.79, 45.51], [-10.48, 5.82, 45.48], [-12.45, 5.36, 44.99], [-10.52, 3.23, 44.52], [-12.13, 2.56, 44.08], [-2.59, 3.11, 43.54], [-9.65, 5.55, 43.54], [-13.23, 5.87, 43.07], [-12.79, 3.54, 42.79], [-1.3, 4.93, 42.0], [-1.19, 2.77, 41.84], [-11.78, 5.64, 41.66], [-9.44, 5.08, 40.92], [-11.39, 3.87, 40.69], [-13.29, 3.35, 40.25], [-2.36, 3.58, 40.14], [-12.82, 0.73, 39.55], [-12.34, 5.45, 38.96], [-10.52, 3.65, 38.85], [-0.66, 3.96, 38.46], [-9.13, 5.79, 38.17], [-2.19, 3.01, 37.51], [-10.98, 5.08, 37.21], [-12.62, 3.73, 37.05], [-1.29, 5.24, 36.45], [-12.22, 1.96, 36.07], [-9.67, 5.7, 35.61], [-12.15, 5.9, 35.51], [-0.25, 5.13, 35.02], [-13.18, 3.55, 34.35], [-2.39, 3.85, 34.4], [-10.44, 6.25, 33.8], [-10.02, 3.95, 33.58], [-11.99, 5.3, 32.75], [-11.83, 3.15, 32.61], [-13.44, 1.77, 32.49], [-2.09, 3.37, 31.93], [-12.98, 6.44, 31.42], [-10.47, 3.82, 30.97], [-13.05, 3.61, 30.76], [-1.33, 3.01, 30.3], [-9.39, 6.05, 29.43], [-12.26, 5.89, 29.57], [-11.59, 3.99, 29.31], [-1.83, 4.38, 29.31], [-1.1, 0.23, 46.85], [-5.11, 0.5, 46.18], [-6.42, 5.4, 46.51], [-4.17, 4.89, 45.5], [-1.53, 1.62, 45.5], [-3.5, 1.14, 44.99], [-1.56, 5.36, 44.53], [-3.16, 4.68, 44.08], [-7.07, 5.21, 43.52], [-0.68, 1.35, 43.57], [-4.29, 1.64, 43.08], [-3.84, 5.64, 42.79], [-5.77, 0.7, 41.97], [-5.68, 4.86, 41.83], [-2.82, 1.42, 41.69], [-0.46, 0.86, 40.98], [-2.45, 5.98, 40.72], [-4.34, 5.42, 40.24], [-6.84, 5.67, 40.11], [-3.86, 2.86, 39.55], [-3.42, 1.22, 39.01], [-1.55, 5.77, 38.92], [-5.16, 6.06, 38.49], [-0.19, 1.6, 38.24], [-6.64, 5.12, 37.43], [-2.02, 0.86, 37.29], [-3.67, 5.85, 37.12], [-5.84, 1.05, 36.33], [-3.32, 4.06, 36.19], [-0.72, 1.51, 35.72], [-3.22, 1.69, 35.58], [-4.71, 0.98, 34.96], [-4.3, 5.67, 34.46], [-6.97, 5.98, 34.27], [-1.51, 2.03, 33.88], [-1.12, 6.07, 33.84], [-3.06, 1.11, 32.93], [-2.84, 5.27, 32.81], [-4.5, 3.98, 32.61], [-6.57, 5.59, 31.76], [-4.13, 2.26, 31.62], [-1.45, 5.87, 31.35], [-4.0, 6.04, 30.87], [-5.6, 5.34, 30.27], [-0.59, 1.38, 29.63], [-2.91, 1.98, 30.01], [-2.35, 0.02, 29.62], [-5.84, 0.16, 28.87], [-5.58, 2.33, 46.84], [-9.59, 2.61, 46.17], [-10.88, 1.17, 46.51], [-8.65, 0.67, 45.49], [-6.01, 3.72, 45.48], [-7.98, 3.24, 44.98], [-6.04, 1.12, 44.52], [-7.64, 0.45, 44.07], [-11.53, 1.0, 43.51], [-5.18, 3.44, 43.55], [-8.77, 3.75, 43.07], [-8.31, 1.41, 42.77], [-10.24, 2.82, 41.96], [-10.15, 0.65, 41.82], [-7.32, 3.53, 41.66], [-4.96, 2.95, 40.94], [-6.92, 1.76, 40.71], [-8.81, 1.21, 40.22], [-11.31, 1.46, 40.11], [-8.34, 4.96, 39.52], [-7.89, 3.34, 38.97], [-6.07, 1.53, 38.87], [-9.63, 1.85, 38.47], [-4.68, 3.68, 38.21], [-11.11, 0.91, 37.42], [-6.52, 2.96, 37.25], [-8.19, 1.65, 37.04], [-10.3, 3.18, 36.27], [-7.77, 6.19, 36.13], [-5.21, 3.54, 35.67], [-7.7, 3.78, 35.49], [-9.2, 3.08, 34.88], [-8.76, 1.47, 34.29], [-11.37, 1.71, 34.21], [-6.03, 4.21, 33.91], [-5.54, 1.81, 33.63], [-7.49, 3.28, 32.77], [-7.34, 1.1, 32.62], [-9.01, 6.1, 32.32], [-11.06, 1.25, 31.63], [-8.51, 4.33, 31.37], [-5.99, 1.67, 31.07], [-8.46, 2.01, 30.71], [-9.95, 1.18, 30.22], [-4.93, 3.71, 29.98], [-7.31, 4.26, 29.77], [-6.49, 2.45, 29.27], [-11.1, 1.9, 29.02]], "largest_force_eV_per_A": 0.024}, "notes_on_the_results": {"warnings": ["The slab of Zr₃GeO₈ carries a field, by which its levels are put 0.15 eV higher at the interface than in its middle. The values are less sure for that.", "The joined cell has rearranged, moving an atom of Sc in ScPdSb by 1.5 Å, and another search could end elsewhere.", "The film is thin, and has vacuum above it, so one under an electrode could keep more polarisation. Where the cell is wide enough, it may have lost its field by splitting into columns that are polarised in opposite directions, in a pattern that depends on the cell and can differ between the joined cell and the film alone. The comparison with measurements had nearly rigid films, and doesn't test a freed one.", "The pairs of endings were ranked with nearly rigid films, and another could come first if its film were freed too. The standard errors don't allow for that, or for a tie."]}, "run_times": ["structure search with the learned potential PET-MAD and D3 (234 atoms): 1,046 s on 16 vCPUs (AMD EPYC).", "r²SCAN+rVV10 potentials and edges of a bulk crystal in our DFT code, 2 runs (3 to 12 atoms): 9 to 10 s each on 16 vCPUs (Intel Xeon).", "HSE06 band edges of a bulk crystal in our DFT code, 2 runs (3 to 12 atoms): 9 to 13 s each on 16 vCPUs (AMD EPYC).", "r²SCAN+rVV10 relaxation of a slab in our DFT code, 8 runs (90 to 234 atoms): 237 to 4,063 s each on 16 vCPUs (Intel Xeon).", "r²SCAN+rVV10 single point of a slab in our DFT code, 7 runs (90 to 234 atoms): 117 to 1,134 s each on 16 vCPUs (Intel Xeon).", "r²SCAN+rVV10 single point of a slab in our DFT code, 2 runs (234 atoms): 286 to 314 s each on 32 vCPUs (AMD EPYC, Intel Xeon).", "r²SCAN+rVV10 single point of a slab in our DFT code (90 atoms): 312 s on 8 vCPUs (Intel Xeon).", "r²SCAN+rVV10 single point of a slab in our DFT code, 2 runs (144 atoms): 161 to 406 s each on 16 vCPUs (Intel Xeon).", "potentials and band edges of a bulk crystal in our DFT code, in r²SCAN+rVV10, 2 runs (3 to 12 atoms): 9 to 18 s each on 16 vCPUs (Intel Xeon).", "r²SCAN+rVV10 relaxation of a slab in our DFT code, by its own optimiser, 2 runs (144 to 234 atoms): 90 to 1,014 s each on 32 vCPUs (AMD EPYC).", "HSE06 band edges of ScPdSb, at listed points and over the zone, in our DFT code (3 atoms): 22 s on 16 vCPUs (Intel Xeon).", "HSE06 band edges of Zr₃GeO₈, at listed points and over the zone, in our DFT code (12 atoms): 20 s on 16 vCPUs (AMD EPYC)."]}